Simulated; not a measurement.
{"material": "amorphous Si₄₅Mg₄₄Ta₆La₅ oxide", "family": "silicate, aluminate and oxynitride glasses", "design": {"Al": 0, "Mg": 44, "Sr": 0, "La": 5, "Y": 0, "Sc": 0, "Ta": 6, "Ti": 0, "nitrogen": 0}, "nominal_atomic_percent": {"Si": 17.54, "Mg": 17.15, "Ta": 2.34, "La": 1.95, "O": 61.01}, "method": "One small cell of this glass, which a learned potential quenched from the melt. r²SCAN in the DFT code relaxed the atoms without spin, in a cell whose volume the potential had set, and HSE06 was run on the result. A gap lies between a cell's highest filled and lowest empty levels at Γ, so tail and defect states count. The formation energy is from the elements' crystals and O₂ and N₂ molecules, with no correction. The quench is many orders of magnitude faster than any real melt's, and the glass has no hydrogen or pores, so a deposited film may be denser or lighter. This composition may crystallise or unmix when it is really melted.", "check_against_measurements": "None of these values has been checked against measurements.", "atoms_in_the_cell": {"La": 2, "Mg": 14, "O": 50, "Si": 14, "Ta": 2}, "shows_crystalline_order": false, "formation_energy_ev_per_atom": -2.969, "r2scan_gap_ev": 4.145, "hse06_gap_ev": 5.255, "relaxation": {"converged": true, "steps": 7, "energy_change_ev": -0.112, "largest_force_left_ev_per_angstrom": 0.031}, "structure_from_the_learned_potential": {"cubic_cell_side_angstrom": 10.221, "positions_angstrom": {"La": [[7.169, 4.418, 0.711], [7.361, 0.69, 6.694]], "Mg": [[1.932, 8.151, 0.765], [2.102, 2.629, 4.575], [1.772, 5.529, 2.939], [2.39, 1.158, 0.076], [0.998, 5.068, 7.142], [3.912, 9.804, 6.012], [6.286, 7.138, 5.393], [7.301, 2.632, 3.938], [8.364, 0.824, 1.006], [1.406, 7.93, 5.117], [0.128, 1.031, 8.383], [4.247, 5.377, 8.262], [6.153, 9.817, 3.445], [9.122, 5.758, 4.855]], "O": [[3.564, 4.453, 2.402], [7.198, 0.758, 4.563], [1.805, 3.416, 6.443], [10.043, 7.285, 6.024], [3.888, 2.471, 0.699], [6.042, 3.749, 2.751], [0.06, 4.308, 8.822], [7.547, 6.866, 1.251], [3.317, 1.419, 5.86], [2.488, 8.599, 6.664], [1.371, 1.206, 3.614], [1.291, 8.461, 9.094], [8.973, 2.263, 7.701], [8.599, 4.23, 3.705], [10.084, 7.737, 0.788], [7.634, 9.284, 1.864], [5.232, 9.898, 7.612], [4.43, 0.263, 10.1], [7.502, 8.271, 6.5], [7.877, 7.23, 3.995], [5.166, 0.869, 2.416], [6.519, 3.038, 5.905], [4.995, 8.637, 4.726], [7.638, 4.308, 8.775], [0.966, 3.762, 3.336], [9.397, 10.028, 9.784], [2.653, 6.519, 4.466], [5.197, 6.095, 3.758], [2.232, 1.495, 8.311], [9.773, 4.255, 1.202], [0.055, 6.457, 3.243], [2.416, 6.227, 7.955], [9.302, 4.761, 6.574], [10.199, 9.178, 3.153], [8.849, 2.147, 2.382], [9.124, 7.62, 8.486], [6.619, 1.838, 0.391], [4.286, 3.853, 4.808], [4.694, 4.887, 10.164], [2.058, 4.349, 0.309], [2.851, 6.971, 1.89], [1.871, 9.974, 1.386], [3.78, 8.164, 9.002], [6.231, 8.607, 9.831], [0.594, 2.101, 0.003], [5.414, 5.497, 6.62], [9.572, 9.786, 7.036], [5.284, 8.213, 2.076], [4.207, 3.365, 7.445], [2.502, 9.062, 3.793]], "Si": [[5.228, 3.927, 6.199], [5.169, 1.364, 0.927], [4.847, 4.548, 3.445], [1.411, 10.029, 2.956], [4.96, 9.313, 9.075], [3.596, 4.089, 0.794], [2.451, 7.843, 8.063], [9.695, 3.496, 2.757], [9.052, 8.231, 6.931], [2.865, 2.357, 7.094], [8.885, 3.882, 7.863], [0.576, 3.693, 0.028], [9.879, 8.509, 9.585], [6.593, 8.192, 1.143]], "Ta": [[9.059, 7.712, 2.602], [3.857, 7.582, 3.408]]}}, "structure_relaxed_by_dft": {"cubic_cell_side_angstrom": 10.221, "positions_angstrom": {"La": [[7.176, 4.396, 0.709], [7.373, 0.657, 6.677]], "Mg": [[1.936, 8.153, 0.749], [2.099, 2.629, 4.564], [1.769, 5.541, 2.927], [2.398, 1.155, 0.068], [0.989, 5.072, 7.139], [3.928, 9.813, 6.012], [6.284, 7.154, 5.407], [7.279, 2.639, 3.95], [8.392, 0.817, 1.014], [1.398, 7.989, 5.138], [0.131, 1.002, 8.345], [4.248, 5.366, 8.263], [6.141, 9.823, 3.427], [9.119, 5.74, 4.869]], "O": [[3.539, 4.465, 2.395], [7.181, 0.755, 4.56], [1.8, 3.414, 6.436], [10.069, 7.247, 6.029], [3.891, 2.479, 0.695], [6.01, 3.721, 2.749], [0.083, 4.282, 8.805], [7.538, 6.872, 1.285], [3.315, 1.423, 5.847], [2.508, 8.617, 6.678], [1.341, 1.214, 3.604], [1.304, 8.477, 9.083], [8.984, 2.245, 7.693], [8.577, 4.256, 3.676], [10.107, 7.766, 0.794], [7.624, 9.312, 1.862], [5.227, 9.877, 7.613], [4.425, 0.262, 10.1], [7.526, 8.238, 6.497], [7.898, 7.26, 4.014], [5.11, 0.856, 2.42], [6.514, 3.071, 5.883], [4.996, 8.636, 4.739], [7.654, 4.294, 8.776], [0.942, 3.788, 3.346], [9.403, 10.026, 9.771], [2.648, 6.531, 4.485], [5.185, 6.088, 3.731], [2.249, 1.496, 8.305], [9.764, 4.251, 1.184], [0.046, 6.451, 3.218], [2.425, 6.233, 7.941], [9.298, 4.72, 6.562], [10.213, 9.17, 3.176], [8.843, 2.162, 2.376], [9.137, 7.603, 8.487], [6.617, 1.841, 0.415], [4.251, 3.871, 4.809], [4.683, 4.897, 10.16], [2.062, 4.343, 0.301], [2.838, 7.008, 1.919], [1.885, 9.967, 1.392], [3.788, 8.146, 9.027], [6.238, 8.609, 9.837], [0.616, 2.097, 0.025], [5.414, 5.51, 6.619], [9.606, 9.751, 7.014], [5.284, 8.235, 2.095], [4.203, 3.383, 7.437], [2.502, 9.073, 3.819]], "Si": [[5.219, 3.941, 6.189], [5.164, 1.362, 0.941], [4.827, 4.531, 3.438], [1.425, 10.03, 2.956], [4.965, 9.311, 9.083], [3.593, 4.086, 0.788], [2.466, 7.849, 8.068], [9.677, 3.508, 2.748], [9.072, 8.206, 6.932], [2.865, 2.358, 7.083], [8.896, 3.853, 7.862], [0.575, 3.685, 0.021], [9.881, 8.503, 9.585], [6.597, 8.202, 1.159]], "Ta": [[9.059, 7.715, 2.621], [3.847, 7.578, 3.444]]}}, "run_times": ["a learned potential's quench at 7 K/ps in LAMMPS, 4 melts to a run, 4 runs (400 to 403 atoms): 3,903 to 4,149 s each on 4 vCPUs (AMD EPYC).", "a learned potential's quench of 6 small cells in LAMMPS (82 atoms): 211 s on 4 vCPUs (AMD EPYC).", "r²SCAN relaxation, 6 runs (79 to 82 atoms): 34 to 88 s each on 16 vCPUs (Intel Xeon).", "r²SCAN single point, 6 runs (79 to 82 atoms): 7 to 18 s each on 16 vCPUs (Intel Xeon).", "HSE06 single point, 6 runs (79 to 82 atoms): 14 to 26 s each on 16 vCPUs (AMD EPYC, Intel Xeon)."]}